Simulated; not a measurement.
{"what": "One Cl atom of 5 eV hits a rearranged form of amorphous SiO₂ with F, along the normal, as an ion from a plasma would", "aimed_at": "point 1 of an evenly scattered sequence", "series": "Other records change one of the energy, the projectile, the angle, the aim and the surface.", "method": "Born–Oppenheimer dynamics on r²SCAN forces from plane-wave PAW DFT in VASP, at a cutoff of 400 eV, with the PAW files O_GW_new, Si_GW, H_GW, F_GW_new and Cl_h, the Γ point, Gaussian smearing of 0.08 eV and no dipole correction. Our script moved the atoms by velocity Verlet, with a varying time step. The slab was relaxed in r²SCAN, to forces of 0.12 eV/Å, and starts at rest, with no thermal or zero-point motion. The Cl arrives as a neutral atom with 5 eV far from the surface, and stands for an ion that has been neutralised on its way in. It starts spin-polarised, and the total spin is free to change. The atoms at the slab's back are on weak springs, with friction and a mass of at least 16 daltons, so that they take up the shock as a deep solid would. Atoms over 6.8 Å to the side of the first contact have a weaker friction, which takes up what would have spread sideways, unless the projectile has touched them or they're off their sites. Spin-polarised states are tried as atoms come loose. They're also tried every 70 steps while a bond is broken. From 340 fs on, up to 32 more trials come every four steps while a recoil of B, C, N, O, S, Se, Mo or W that has been torn from its bonds has no moment, or has come back with a high spin (when a lower one is tried), and up to 20 of them every ten steps while a bond is broken and there's no spin. A torn recoil counts as loose. If a trial's state is lower, and the atom or group that gains the moment is loose, that gets the difference back as motion, having been pulled back by too high a state. Otherwise the difference is lost. Whatever comes clear of the slab is taken out of the cell, and its energy is corrected for the rest of its way by calculating it and the slab apart. The run ends 60 fs after the last atom had 1 eV or was on its way out, or at a limit of time or steps. It goes on for up to 510 fs after the hardest collision while a halogen, or a projectile heavier than He, is driven in and most of the energy is potential, since it may then rebound. If a bond has changed, an atom other than H is over 2 Å from its place, or the slab has gained or lost an atom, it's then relaxed with its back held, which is a sudden quench.", "surface": "The slab was cut from a glass that the learned potential PET-MAD-S 1.6 quenched from the melt, and that r²SCAN+rVV10 relaxed to zero stress. Its lower part is held, and the cut bonds there are capped with H or OH. That potential chose which silanols to condense, and annealed the top, and r²SCAN+rVV10 then chose among several forms. F took the place of every silanol's OH, and one Si bears two. This is one patch of 1.5 nm² of one glass, whose sites differ from each other and from other patches'. It has strained small rings, and hollows about 5 Å deep. Its highest filled level lies at its back. All that, and any count in its name, describes the surface as it was first made. A further search with nothing added, on learned potentials and then in DFT, found a rearranged form, which is the start here. Its energy against the first, in eV a cell, is -1.61 in r²SCAN+rVV10, -1.81 in RPBE and -1.60 in rev-vdW-DF2. Back bonds broken: 3 Si–O. New ones: 3 Si–O. A real surface needn't have this form. For this impact it was repeated sideways, to 2 times the area. The cell is Si₅₈O₁₀₈F₁₂H₁₂, over 290 Å², and 10.7 Å thick. Here only 38 atoms count as its back, and the rest are free.", "known_errors": "This is one trajectory, and no yield or mean. The first collision changes smoothly with the aim and the energy, but what leaves and what damage stays can change wholly with a shift of a few tenths of an Å, as a real surface's vibrations would bring. The surface is undamaged, where one under a plasma is soon disordered. The electrons stay in their ground state, so an ion's neutralisation energy and any heating of the electrons are left out. Along the part of its path that lies no more than 1 Å outside the slab, Lindhard and Scharff's formula puts the projectile's loss to them at 0.5 eV (10% of its energy), which is only a rough guide for so slow an atom, and ignores the slab's gap, which should lessen it. The usual cells' sizes and frictions were tested with the learned potential NEP89 and a ZBL repulsion, on 780 impacts of Ar at 25 to 75 eV on 13 surfaces, against cells of about 800 to 1,500 atoms, which for the amorphous ones were wider but no deeper. The projectile's fate was the same in 97%, and the energy that it kept differed by a mean 0.4% of the impact's. Where either cell lost an atom off its top, both lost as many in about 70%. The counts of broken bonds differed by 28% of their mean. This sort of impact hasn't been checked against measurements.", "doubts": ["Some of these results are doubtful; see the notes after them."], "depths": "Depths count down from the host's top, which is the highest atom of its own elements in the slab at rest, outside any loose molecule, and are negative above that. Bonds are judged by distance.", "first_atoms_near_the_line_of_flight_in_r²SCAN": [{"atom": "F", "depth_Å": 1.39, "off_the_line_by_Å": 0.56, "bonded_to": "1 Si", "its_shortest_bond_Å": 1.57, "Bader_charge_e": -0.83}, {"atom": "Si", "depth_Å": 2.26, "off_the_line_by_Å": 0.92, "bonded_to": "3 O and 1 F", "its_shortest_bond_Å": 1.57, "Bader_charge_e": 3.24}, {"atom": "O", "depth_Å": 3.13, "off_the_line_by_Å": 1.32, "bonded_to": "2 Si", "its_shortest_bond_Å": 1.61, "Bader_charge_e": -1.6}, {"atom": "O", "depth_Å": 3.16, "off_the_line_by_Å": 1.89, "bonded_to": "2 Si", "its_shortest_bond_Å": 1.62, "Bader_charge_e": -1.62}], "outcome_in_r²SCAN": "The Cl is reflected, and keeps 1.17 eV (23.4% of its energy). Nothing else leaves within 412 fs. No bond is left broken or new.", "the_trajectory_in_r²SCAN": {"fs": 412, "steps": 151, "the_projectile's_greatest_depth_Å": 1.0, "its_closest_approaches_Å": {"F": 1.82, "O": 2.57, "Si": 1.95}, "what_came_clear": [{"what": "Cl", "through": "the top", "clear_after_fs": 352, "kinetic_energy_far_away_eV": 1.17, "degrees_from_the_normal": 9, "turned_by_degrees": 171, "cost_of_the_rest_of_its_way_when_taken_out_eV": 0.04}], "greatest_kinetic_energy_of_one_of_the_slab's_atoms_eV": {"O": {"in_the_trajectory": 0.34, "from_a_head-on_collision_of_two_free_atoms": 4.29}, "Si": {"in_the_trajectory": 0.48, "from_a_head-on_collision_of_two_free_atoms": 4.93}, "F": {"in_the_trajectory": 2.77, "from_a_head-on_collision_of_two_free_atoms": 4.54}}, "where_the_energy_is_at_the_end_eV": {"the_motion_of_all_that_left": 1.17, "the_motion_of_all_that_stayed": 1.3, "potential_energy": 0.97, "taken_up_by_friction": 1.75, "lost_in_changes_of_electronic_state": 0.0, "lost_by_the_total's_error": -0.19}, "some_steps": {"columns": ["fs", "the projectile's depth, Å", "its kinetic energy, eV", "its nearest atom, Å", "the slab's kinetic energy, eV", "the potential energy, eV"], "rows": [[1.3, -1.83, 5.05, "F 3.26", 0.0, -0.05], [13.3, -1.2, 5.04, "F 2.64", 0.01, -0.05], [25.5, -0.57, 4.29, "F 2.05", 0.04, 0.66], [36.1, -0.14, 1.76, "F 1.82", 1.12, 2.13], [44.8, 0.06, 0.63, "F 2.04", 2.85, 1.51], [82.2, 0.64, 0.58, "Si 2.02", 1.66, 2.72], [124.2, 0.94, 0.14, "Si 2.17", 1.45, 3.34], [166.2, 1.0, 0.15, "Si 2.14", 1.54, 3.06], [250.2, 0.31, 0.55, "F 2.15", 1.5, 2.3], [280.2, -0.33, 1.18, "F 2.48", 1.56, 1.44], [304.2, -0.94, 1.23, "F 2.86", 1.47, 1.35], [352.2, -2.16, 1.21, "F 3.50", 1.28, 1.27], [394.2, null, null, null, 1.33, 1.04]]}}, "the_hardest_collision": {"about": "The step with the greatest force on the projectile, before anything had left. Its potential energy counts from the slab at rest and the projectile far away, and is a single point in each method on r²SCAN's structures.", "fs": 36.1, "depth_Å": -0.14, "nearest_atom": "F", "distance_Å": 1.82, "r²SCAN_force_eV_per_Å": 8.1, "the_projectile's_kinetic_energy_eV": 1.76, "potential_energy_eV": {"r²SCAN": 2.13, "r²SCAN+rVV10": 2.01, "PBEsol": 1.76, "RPBE": 2.38}, "the_methods'_spread": "0.62 eV, which is 12% of the impact's energy"}, "starting_structure": {"about": "36 atoms at and beneath the first contact, relaxed in r²SCAN. All places are in Cartesian Å, with x and y from the aim, and z from the host's top. The line of flight crosses x = y = 0 at z = 2.78.", "cell": [[11.864, 12.041, 0.0], [-12.232, 12.041, 0.0], [0.0, 0.0, 24.7]], "r²SCAN_gap_on_these_k-points_eV": 6.52, "atoms": ["F 4.53 1.48 0.84", "F 0.33 4.23 0.21", "O 2.47 2.71 0.00", "F -3.18 -2.47 0.00", "F 0.85 -3.90 -0.19", "Si 3.93 2.18 -0.43", "Si 1.18 3.33 -0.76", "O -1.56 -4.11 -1.17", "O 0.21 2.14 -1.27", "Si -2.95 -3.28 -1.33", "F 0.36 -0.43 -1.39", "Si 0.03 -4.22 -1.49", "O 3.81 1.10 -1.64", "O 1.75 4.20 -1.99", "Si 0.29 0.87 -2.26", "O -2.91 -2.21 -2.56", "O 0.44 -3.18 -2.65", "O -1.08 0.76 -3.13", "Si 3.25 0.81 -3.13", "O 1.63 0.96 -3.16", "O -3.22 2.38 -3.39", "O 3.68 -0.69 -3.55", "O 3.67 -3.30 -3.79", "O -2.25 -4.27 -3.90", "Si -2.48 -2.68 -4.05", "Si -1.85 1.82 -4.07", "O 3.90 1.86 -4.19", "Si 0.32 -2.80 -4.21", "O -0.73 2.95 -4.32", "O -1.07 -1.99 -4.44", "Si 3.19 -1.93 -4.48", "O 1.57 -1.85 -4.59", "Si -0.68 4.52 -4.67", "O 0.31 -4.16 -5.13", "O -2.38 1.22 -5.46", "O -0.77 0.17 -7.22"]}, "notes_on_the_results": {"doubts": ["The total energy rose by up to 0.19 eV (4% of the impact's energy)."]}, "run_times": ["r²SCAN relaxation in VASP, 2 runs (190 atoms): 3,731 to 4,796 s each on 32 vCPUs (AMD EPYC, Intel Xeon).", "single points of a free atom or molecule in VASP, in several spin states (r²SCAN) (1 atoms): 28 s on 16 vCPUs (AMD EPYC).", "a leg of a r²SCAN trajectory in VASP, 10 runs (191 atoms): 7,400 to 12,228 s each on 32 vCPUs (AMD EPYC, Intel Xeon).", "single points in VASP (r²SCAN, r²SCAN+rVV10, PBEsol, RPBE), 2 runs (190 to 191 atoms): 1,447 to 1,878 s each on 32 vCPUs (AMD EPYC).", "single points of a free atom or molecule in VASP, in several spin states (r²SCAN, r²SCAN+rVV10, PBEsol, RPBE) (1 atoms): 68 s on 16 vCPUs (AMD EPYC).", "r²SCAN single point in VASP, with Bader's charges by critic2 (190 atoms): 680 s on 32 vCPUs (AMD EPYC)."]}